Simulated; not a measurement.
{"formula": "La3Mg3Pt2Cu", "space_group": "P-62m", "property": "Bader charges", "method": {"name": "r²SCAN, with Bader's analysis of the density", "program": "our DFT code", "known_error": "In our tests on over 100 crystals, our DFT code's and VASP's mean charges of an element differed by 0.01 e in the median, and by about 0.3 e at most, in perchlorates, where our DFT code's match a calculation with all the electrons."}, "notes": ["A Bader charge is not an oxidation state: in a salt it's usually smaller, and in an alloy it also counts how the atoms share the space.", "Our own script averages the atoms' charges, and gives any maximum of the density on a bond between two like atoms of a non-metal or metalloid to those atoms.", "Electrons between the atoms, as in an electride, count as an atom's unless the density has a maximum there.", "The values leave out spin–orbit coupling."], "structure": {"cell": {"a": 7.702, "c": 4.137}, "sites": [["La", "3f", 0.4193, 0, 0], ["Mg", "3g", 0.7653, 0, 0.5], ["Pt", "2d", "1/3", "2/3", 0.5], ["Cu", "1a", 0, 0, 0]], "relaxed_in": "r²SCAN", "starting_structure": "a guess, made by putting other elements into another crystal's structure, and relaxing or resizing it with learned potentials"}, "values": {"mean_charges_e": {"La": 1.33, "Mg": 1.24, "Pt": -2.41, "Cu": -2.88}, "mean_basin_volumes_Å3": {"La": 23.8, "Mg": 9.5, "Pt": 36.5, "Cu": 39.7}}, "ground_state": {"method": "r²SCAN", "program": "our DFT code", "energy_above_hull_meV_per_atom": 0, "magnetic_order": "none"}, "run_times": {"this_property": ["Our DFT code, r²SCAN single point with Bader charges (9 atoms, 588 k-points): 45 s on 4 vCPUs (AMD EPYC)."]}}